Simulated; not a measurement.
{"formula": "FrCm(SO4)2", "space_group": "P-3", "property": "magnetic ordering temperature, exchange couplings and magnons", "method": {"name": "r²SCAN fit to collinear orders' energies, with a classical Monte Carlo", "program": "The DFT code and UppASD 6.0.2", "known_error": "Our tests had too few crystals with such spins to give its error."}, "notes": ["These values belong to the calculated collinear order, which may well not be the real one, and another order would have others.", "The couplings are from the energies of collinear orders, with the relaxed crystal held. 6 runs were made, in cells of up to 24 atoms. The k-meshes have 24 to 36 points.", "The Curie–Weiss temperature is much rougher than an ordering temperature, and can have the wrong sign where couplings compete.", "With the same couplings, quantum spins S would have mean-field and Curie–Weiss temperatures (S + 1)/S times as large as these classical ones.", "The remaining notes are on the crystal's structure and ground state.", "Nearly all the compounds of Cm and Fr from which the hull is built are copies of like elements' compounds, so a missing competing phase is likelier than usual.", "The gap in r²SCAN is typically 20 to 30% too narrow, by our tests.", "With spin–orbit coupling a gap in r²SCAN is usually too narrow, so it needn't be nearer the real one than the gap without.", "r²SCAN can choose the wrong magnetic order, or give one to a crystal that really has none."], "caution": "Some of these results are doubtful; see the notes after them.", "structure": {"cell": {"a": 5.395, "c": 9.021}, "sites": [["Fr", "1a", 0, 0, 0], ["Cm", "1b", 0, 0, 0.5], ["S", "2d", "1/3", "2/3", 0.2839], ["O", "2d", "1/3", "2/3", 0.1231], ["O", "6g", 0.109, 0.3844, 0.3424]], "relaxed_in": "r²SCAN", "starting_structure": "a guess, made by putting other elements into another crystal's structure, with its cell estimated from like compounds, by learned potentials and a fit to DFT's volumes"}, "values": {"neel_temperature_K": null}, "ground_state": {"method": "r²SCAN", "program": "dft", "energy_above_hull_meV_per_atom": 8, "magnetic_order": "antiferromagnetic", "kind_of_order_is_decided_in_this_method": false}, "notes_on_the_results": {"notes": ["Because of the f moments of Cm, none of the figures below is given as a value.", "They are fitted to E = −Σ J e·e over pairs of unit vectors, so a positive J favours parallel spins. There are 2 couplings, out to 9.0 Å, which take in those of longer bonds. Of the couplings, 1 is too small to tell from none, and taken as none. The fit misses the energies by 0.00 meV per spin, where those energies span 0.44 meV per spin. The spins are Cm 7.0 μB, by the orders' net moments. Spin–orbit coupling is left out, and the functional describes the f moments of Cm badly, so what follows may be far from the truth.", "The chief couplings in meV, each with the first atom's number of such neighbours and how their spins lie: Cm–Cm −0.11 (6 at 5.39 Å, 67% opposed).", "All of one atom's couplings add up to: Cm +0.22 meV. In such a sum each counts as positive where it favours this order. In the model, parallel spins lie 0.44 meV per spin above this order, with the structure held.", "Cooled in UppASD, the model ends in a spiral or canted state, 0.05 meV per spin below this order. That gain is 33.3% of the cooled state's energy. In that state the Cm–Cm pairs at 5.39 Å that are parallel in this order have a mean cosine of −0.50, and the Cm–Cm pairs at 5.39 Å that are opposed in this order have a mean cosine of −0.50.", "In a classical Monte Carlo (UppASD) the cooled state orders at 0.39 K, against 1.3 K in mean field. That state isn't the collinear order that was calculated. In one direction its order has next to no stiffness, since its layers or chains are hardly coupled or since couplings cancel, and a lone layer or chain of such spins never quite orders. So the Monte Carlo's figure is only an estimate: the temperature at which the order spreads across the finite sample that was simulated, or across one of its layers. Whether and where the real crystal orders would depend on its anisotropy and on quantum fluctuations, which are left out. The Curie–Weiss temperature is −2.5 K for these classical spins.", "The remaining notes are on the crystal's structure and ground state.", "The magnetic order is undecided, since the lowest states are too close to rank with confidence."]}, "run_times": {"this_property": ["r²SCAN single point, 6 runs (24 atoms, spin-polarised): from 21 s to 58 s (both of those: 36 k-points) on 16 vCPUs, summing to 3.8 min.", "UppASD, classical Heisenberg Monte Carlo temperature scan with the model's ground state (2 spins and 6 couplings per cell, supercells of some thousands of spins): 48 s on 16 vCPUs (AMD EPYC).", "Together these used 73 vCPU-minutes."]}}